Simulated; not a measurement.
{"material": "F-43m InAs(100) on P3₁21 BaZnO₂(01-12)", "family": "junctions of semiconductors and insulators", "design": {"substrate": "BaZnO2", "film": "InAs", "fit": 1}, "method": "One abrupt interface between two stoichiometric slabs in vacuum, at 0 K, with the film strained to the substrate. Each crystal was relaxed beforehand in r²SCAN+rVV10 in VASP. The learned potential PET-MAD ranked its faces and endings, and with D3 chose the arrangement, and but for a ferromagnet set the film's thinning and inner displacements and each slab's far face, which DFT holds as they are. r²SCAN+rVV10 in our DFT code (PAW, 480 eV, dipole correction) relaxed up to 6 Å on each side of the interface, and the same atoms of each slab alone, for up to three pairs of endings. The values are those of the pair with the highest work of separation less what its two cuts cost in the potential. Band edges are those of the unstrained bulk crystals in HSE06, plus any spin–orbit shift from r²SCAN in VASP, lined up by the atoms' potentials in each slab's middle, and followed to the interface along any field there.", "check_against_measurements": {"summary": "The valence offsets were compared with published measurements on 103 pairs, whatever face was measured, and the conduction offsets on 40, many of them derived from measured gaps. They were 0.91 and 0.93 eV off (root mean square). Half of the valence offsets were within 0.38 eV, but 19 missed by over 1 eV, and the worst by 3.9 eV. Sorted afterwards, those with a face that is said to be made neutral by a partly filled plane, or with a warning of a field, did no better than predicting no change, and those with a gap of over 6 eV were about 1.2 eV off. The work and the dipole are unchecked. About a fifth of the library was added after this comparison: most of its magnets, ordered alloys and semimetals, every crystal of over 24 atoms, and those with Pr, Nd or a noble gas.", "properties": {"valence offset": {"bar": "missed, with a mean error in a change of 0.92 eV, against a bar of 0.35 and 1.76 for predicting no change", "least_change_taken_as_resolved": "0.95 eV"}, "conduction offset": {"bar": "missed, with a mean error in a change of 0.70 eV, against a bar of 0.35 and 1.42 for predicting no change", "least_change_taken_as_resolved": "0.95 eV"}}}, "warnings": ["InAs's bare levels, and so the dipole, are those of its partly filled plane, and may be far from a real surface's.", "Nothing tests whether the two crystals would react, or whether this interface could be grown. Other faces, endings or oxygen contents can give very different values."], "caution": "Some of these results are doubtful; see the notes after them.", "substrate": {"formula": "BaZnO2", "space_group": "P3_121", "lattice_lengths_A": [5.863, 5.863, 6.701], "face": "(01-12)", "cells_in_the_ending": 1, "outer_planes_before_relaxing": "O, O at 0.3 Å, Ba₃Zn₂O at 1.2 Å, ZnO at 1.5 Å", "hse06_gap_eV": 3.98, "spin_orbit_coupling_included": true, "bare_ionisation_energy_eV": 5.98, "bare_electron_affinity_eV": 2.0}, "film": {"formula": "InAs", "space_group": "F-43m", "lattice_lengths_A": [6.088, 6.088, 6.088], "face": "(100)", "cells_in_the_ending": 2, "outer_planes_before_relaxing": "In, As₂ at 1.5 Å", "hse06_gap_eV": 0.29, "spin_orbit_coupling_included": true, "bare_ionisation_energy_eV": 4.69, "bare_electron_affinity_eV": 4.4}, "fit": "4 cells of InAs(100) on 1 of BaZnO₂(01-12), with [010] along [2-1-10], in 71.3 Å² and 148 atoms; the film is strained by −0.1% and −3.7% in the plane and +2.4% along its normal", "values": {"valence_offset_eV": 2.12, "conduction_offset_eV": -1.57, "work_of_separation_J_per_m2": 1.16, "shortest_distance_across_A": 2.1, "interface_dipole_eV": 0.83, "alignment": "straddling (type I), with the lower conduction edge in InAs and the higher valence edge in InAs"}, "standard_errors": {}, "definitions": {"valence_offset_eV": "The film's valence edge less the substrate's.", "conduction_offset_eV": "The film's conduction edge less the substrate's.", "work_of_separation_J_per_m2": "The energy to part the interface into two relaxed slabs, with the film still strained.", "shortest_distance_across_A": "The shortest distance between an atom of the substrate and one of the film.", "interface_dipole_eV": "How far joining raises the film's levels against the substrate's, from where a common vacuum level puts them."}, "search": ["the learned potential PET-MAD, with D3's dispersion, relaxed 32 placings of 2 pairs of endings, and has a work of separation of 1.19 J/m² for this one", "BaZnO₂ ends, before relaxing and in one cell of its face, in O, O at 0.3 Å, Ba₃Zn₂O at 1.2 Å, ZnO at 1.5 Å", "InAs(100) is made neutral by a partly filled outer plane, and ends, before relaxing and in 2 cells of its face, in In, As₂ at 1.5 Å"], "other_endings": ["in the same DFT with InAs ending in As, In₂ at 1.5 Å, which ranks 0.40 J/m² behind: valence offset +1.88 eV, conduction offset −1.81 eV, dipole +1.22 eV and work of separation 1.13 J/m²"], "bonding": "shortest distance across 2.10 Å (In–O, the film's atom first); contacts within 1.17 times their covalent radii and 0.7 Å of both atoms' shortest: In–O 4.2 per nm² at 2.10–2.23 Å, As–Zn 1.4 per nm² at 2.75 Å, In–Zn 1.4 per nm² at 2.78 Å, As–Ba 4.2 per nm² at 3.39–3.42 Å", "structure": {"cell_A": [[5.863, 0.0, 0.0], [0.0, 12.166, 0.0], [0.0, 0.0, 56.0]], "symbols": "O O Zn O Ba Ba Zn Ba O Zn O O O O Zn O Ba Ba Zn Ba O Zn O O O O Zn O Ba Ba Zn Ba O Zn O O O O Zn O Ba Ba Zn Ba O Zn O O O O Zn O Ba Ba Zn Ba O Zn O O O O Zn O Ba Ba Zn Ba O Zn O O O O Zn O Ba Ba Zn Ba O Zn O O In As As In In As As In In As As In In As As In In As As In In As As In In As As In In As As In In As As In In As As In In As As In In As As In In As As In In As As In In As As In In As As In", "substrate_atoms": 84, "positions_from_the_learned_potential_A": [[5.49, 4.65, 6.66], [2.18, 8.6, 6.98], [3.78, 8.88, 7.74], [4.27, 2.1, 7.75], [0.95, 2.71, 7.45], [0.94, 6.5, 7.56], [3.62, 0.43, 7.98], [0.9, 10.53, 7.79], [4.14, 10.84, 7.95], [4.16, 4.15, 7.83], [2.49, 4.56, 8.65], [5.13, 8.23, 8.83], [1.94, 0.64, 9.03], [5.36, 4.19, 9.67], [1.23, 4.69, 10.22], [1.28, 10.14, 10.36], [3.9, 10.46, 10.59], [3.81, 2.37, 10.47], [0.51, 8.39, 10.43], [3.97, 6.27, 10.46], [1.33, 6.69, 10.57], [1.19, 12.14, 10.66], [5.35, 0.36, 11.43], [2.12, 3.97, 11.77], [5.04, 8.65, 11.96], [2.42, 0.03, 12.3], [4.15, 0.46, 13.02], [4.26, 5.89, 13.11], [1.01, 6.25, 13.21], [0.9, 10.25, 13.25], [3.43, 4.17, 13.25], [1.01, 2.09, 13.28], [4.26, 2.44, 13.38], [4.15, 7.88, 13.48], [2.42, 8.31, 14.2], [5.04, 11.86, 14.53], [2.11, 4.41, 14.76], [5.35, 7.96, 15.1], [1.22, 8.39, 15.82], [1.33, 1.66, 15.91], [3.94, 2.01, 16.01], [3.84, 6.01, 16.05], [0.5, 12.1, 16.05], [3.94, 10.02, 16.08], [1.33, 10.37, 16.18], [1.22, 3.64, 16.27], [5.35, 4.07, 16.99], [2.11, 7.62, 17.33], [5.04, 0.17, 17.56], [2.42, 3.72, 17.89], [4.15, 4.15, 18.61], [4.26, 9.59, 18.71], [1.01, 9.94, 18.81], [0.9, 1.78, 18.84], [3.43, 7.86, 18.84], [1.01, 5.78, 18.88], [4.26, 6.14, 18.98], [4.15, 11.57, 19.07], [2.42, 12.0, 19.79], [5.04, 3.38, 20.13], [2.04, 8.09, 20.29], [5.37, 11.61, 20.69], [1.21, 12.12, 21.4], [1.25, 5.43, 21.57], [3.91, 5.65, 21.85], [3.69, 9.67, 21.58], [0.55, 3.64, 21.6], [3.98, 1.55, 21.53], [1.41, 1.93, 21.64], [1.06, 7.43, 21.79], [5.27, 7.96, 22.63], [1.97, 11.4, 23.04], [5.28, 3.62, 23.21], [2.26, 7.76, 23.32], [3.94, 7.84, 24.26], [4.38, 0.99, 24.09], [1.08, 1.64, 24.31], [0.91, 5.59, 24.39], [3.44, 11.6, 24.31], [0.86, 9.53, 24.43], [3.93, 9.8, 24.73], [4.16, 2.86, 24.56], [2.51, 3.66, 24.94], [4.36, 6.11, 24.84], [0.82, 7.54, 49.34], [4.93, 11.85, 49.18], [2.56, 9.32, 49.18], [3.74, 7.54, 47.53], [0.81, 10.58, 47.57], [2.27, 12.1, 45.97], [5.23, 9.06, 45.98], [0.82, 1.45, 44.43], [3.75, 10.58, 44.43], [5.21, 12.1, 42.87], [2.28, 9.06, 42.87], [3.75, 1.45, 41.31], [0.82, 10.58, 41.31], [2.28, 12.1, 39.75], [5.21, 9.06, 39.75], [0.82, 7.53, 38.2], [3.75, 10.58, 38.2], [5.21, 12.1, 36.64], [2.28, 9.06, 36.64], [3.75, 1.45, 35.08], [0.82, 10.58, 35.08], [2.28, 12.1, 33.52], [5.21, 9.06, 33.52], [0.82, 7.53, 31.96], [3.75, 10.58, 31.96], [5.16, 12.16, 30.35], [2.3, 9.09, 30.47], [3.77, 7.45, 29.04], [0.81, 10.57, 28.91], [2.14, 12.09, 27.08], [5.64, 8.57, 27.49], [3.84, 10.21, 26.92], [0.82, 1.46, 49.34], [4.93, 5.77, 49.18], [2.56, 3.23, 49.18], [3.74, 1.45, 47.53], [0.81, 4.5, 47.57], [2.27, 6.01, 45.97], [5.23, 2.97, 45.98], [0.82, 7.53, 44.43], [3.75, 4.49, 44.43], [5.21, 6.01, 42.87], [2.28, 2.97, 42.87], [3.75, 7.53, 41.31], [0.82, 4.49, 41.31], [2.28, 6.01, 39.75], [5.21, 2.97, 39.75], [0.82, 1.45, 38.2], [3.75, 4.49, 38.2], [5.21, 6.01, 36.64], [2.28, 2.97, 36.64], [3.75, 7.53, 35.08], [0.82, 4.49, 35.08], [2.28, 6.01, 33.52], [5.21, 2.97, 33.52], [0.82, 1.45, 31.96], [3.75, 4.49, 31.96], [5.26, 5.93, 30.48], [2.29, 2.94, 30.36], [3.74, 1.52, 28.66], [0.83, 4.48, 28.81], [1.93, 6.45, 27.48], [5.3, 2.98, 27.07], [3.63, 4.91, 26.4]], "relaxed_positions_A": [[5.49, 4.65, 6.66], [2.18, 8.6, 6.98], [3.78, 8.88, 7.74], [4.27, 2.1, 7.75], [0.95, 2.71, 7.45], [0.94, 6.5, 7.56], [3.62, 0.43, 7.98], [0.9, 10.53, 7.79], [4.14, 10.84, 7.95], [4.16, 4.15, 7.83], [2.49, 4.56, 8.65], [5.13, 8.23, 8.83], [1.94, 0.64, 9.03], [5.36, 4.19, 9.67], [1.23, 4.69, 10.22], [1.28, 10.14, 10.36], [3.9, 10.46, 10.59], [3.81, 2.37, 10.47], [0.51, 8.39, 10.43], [3.97, 6.27, 10.46], [1.33, 6.69, 10.57], [1.19, 12.14, 10.66], [5.35, 0.36, 11.43], [2.12, 3.97, 11.77], [5.04, 8.65, 11.96], [2.42, 0.03, 12.3], [4.15, 0.46, 13.02], [4.26, 5.89, 13.11], [1.01, 6.25, 13.21], [0.9, 10.25, 13.25], [3.43, 4.17, 13.25], [1.01, 2.09, 13.28], [4.26, 2.44, 13.38], [4.15, 7.88, 13.48], [2.42, 8.31, 14.2], [5.04, 11.86, 14.53], [2.11, 4.41, 14.76], [5.35, 7.96, 15.1], [1.22, 8.39, 15.82], [1.33, 1.66, 15.91], [3.94, 2.01, 16.01], [3.84, 6.01, 16.05], [0.5, 12.1, 16.05], [3.94, 10.02, 16.08], [1.33, 10.37, 16.18], [1.22, 3.64, 16.27], [5.35, 4.07, 16.99], [2.11, 7.62, 17.33], [5.04, 0.17, 17.56], [2.42, 3.72, 17.89], [4.15, 4.15, 18.61], [4.26, 9.59, 18.71], [1.01, 9.94, 18.81], [0.9, 1.78, 18.84], [3.43, 7.86, 18.84], [1.01, 5.78, 18.88], [4.26, 6.14, 18.98], [4.15, 11.57, 19.07], [2.42, 12.0, 19.79], [5.04, 3.38, 20.13], [2.05, 8.1, 20.28], [5.36, 11.61, 20.69], [1.2, 12.12, 21.4], [1.27, 5.42, 21.55], [3.92, 5.65, 21.85], [3.7, 9.67, 21.59], [0.56, 3.64, 21.59], [3.98, 1.55, 21.54], [1.41, 1.92, 21.63], [1.07, 7.43, 21.78], [5.27, 7.94, 22.63], [1.98, 11.39, 23.03], [5.27, 3.63, 23.2], [2.26, 7.75, 23.32], [3.93, 7.84, 24.27], [4.38, 1.0, 24.08], [1.09, 1.64, 24.31], [0.91, 5.59, 24.38], [3.45, 11.6, 24.32], [0.85, 9.53, 24.41], [3.93, 9.79, 24.73], [4.17, 2.86, 24.57], [2.51, 3.66, 24.93], [4.36, 6.11, 24.82], [0.82, 7.54, 49.36], [4.94, 11.85, 49.21], [2.57, 9.32, 49.21], [3.75, 7.54, 47.55], [0.82, 10.59, 47.59], [2.27, 12.1, 46.0], [5.23, 9.06, 46.0], [0.82, 1.46, 44.45], [3.75, 10.58, 44.45], [5.22, 12.1, 42.89], [2.29, 9.06, 42.89], [3.75, 1.46, 41.34], [0.82, 10.58, 41.34], [2.29, 12.1, 39.78], [5.22, 9.06, 39.78], [0.82, 7.54, 38.22], [3.75, 10.58, 38.22], [5.22, 12.1, 36.66], [2.29, 9.06, 36.66], [3.75, 1.46, 35.1], [0.82, 10.58, 35.1], [2.29, 12.1, 33.54], [5.22, 9.06, 33.54], [0.82, 7.54, 31.99], [3.75, 10.58, 31.99], [5.16, 12.16, 30.37], [2.31, 9.09, 30.49], [3.77, 7.46, 29.06], [0.81, 10.57, 28.94], [2.12, 12.11, 27.08], [5.62, 8.59, 27.5], [3.82, 10.22, 26.92], [0.82, 1.46, 49.36], [4.94, 5.77, 49.21], [2.57, 3.24, 49.21], [3.75, 1.46, 47.55], [0.82, 4.5, 47.59], [2.27, 6.02, 46.0], [5.23, 2.98, 46.0], [0.82, 7.54, 44.45], [3.75, 4.5, 44.45], [5.22, 6.02, 42.89], [2.29, 2.98, 42.89], [3.75, 7.54, 41.34], [0.82, 4.5, 41.34], [2.29, 6.02, 39.78], [5.22, 2.98, 39.78], [0.82, 1.46, 38.22], [3.75, 4.5, 38.22], [5.22, 6.02, 36.66], [2.29, 2.98, 36.66], [3.75, 7.54, 35.1], [0.82, 4.5, 35.1], [2.29, 6.02, 33.54], [5.22, 2.98, 33.54], [0.82, 1.46, 31.99], [3.75, 4.5, 31.99], [5.27, 5.93, 30.5], [2.3, 2.95, 30.37], [3.74, 1.52, 28.66], [0.83, 4.49, 28.82], [1.95, 6.45, 27.48], [5.31, 2.98, 27.08], [3.63, 4.9, 26.38]], "largest_force_eV_per_A": 0.031}, "notes_on_the_results": {"known_limit": "An outer plane is only partly filled on BaZnO₂(01-12) (which keeps O of a plane of O₂). Such a face's bare levels may be far from a real surface's, and so may the line-up where the crystals hardly bond. The comparison with measurements didn't count these among its partly filled polar planes. Where a line on other endings gives only their values, their warnings weren't printed. Such an ending may have a field, charge in its bands, next to no gap or rearranged atoms, as about half of those in a test of junctions did. Our DFT code often warns that a k-mesh, which is shifted off Γ, lacks the crystal's symmetry. For 107 bulk crystals with that warning, the HSE06 gaps were within 0.1 eV of VASP's. Its effect on the slabs is untested.", "warnings": ["r²SCAN all but closes InAs's gap, so its edges are less sure.", "The interface has rearranged, moving an atom of O in BaZnO₂ by 1.5 Å and an atom of In in InAs by 1.2 Å. The work includes that, and another search could end elsewhere."]}, "run_times": ["structure search with the learned potential PET-MAD and D3 (148 atoms): 328 s on 16 vCPUs (AMD EPYC).", "r²SCAN+rVV10 potentials and edges of a bulk crystal in our DFT code, 2 runs (2 to 12 atoms): 4 to 10 s each on 16 vCPUs (AMD EPYC, Intel Xeon).", "HSE06 band edges of a bulk crystal in our DFT code, 2 runs (2 to 12 atoms): 6 to 13 s each on 16 vCPUs (AMD EPYC).", "r²SCAN+rVV10 relaxation of a slab in our DFT code, 5 runs (64 to 148 atoms): 73 to 556 s each on 16 vCPUs (AMD EPYC, Intel Xeon).", "r²SCAN+rVV10 single point of a slab in our DFT code, 5 runs (64 to 148 atoms): 59 to 263 s each on 16 vCPUs (AMD EPYC, Intel Xeon)."]}